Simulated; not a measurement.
{"formula": "Sc2RuSn2", "space_group": "C2/m", "property": "orbital make-up of the electronic states", "method": {"name": "r²SCAN, with Löwdin's projections of the states", "program": "our DFT code", "known_error": "In our tests on 61 crystals, our DFT code and VASP agreed within 0.05 eV on a centre and 1 point on a share nine times in ten, but another choice of orbitals often changes a share by 10 to 60% of itself, and typically moves a centre by 0.1 eV, or by 0.3 for an early metal's d and 0.7 for a metal's p."}, "notes": ["Our DFT code projects the states on free atoms' orbitals, made orthogonal by Löwdin's method, and our own script averages over energy, so counts and shares are approximate.", "A shell's centre is the mean energy of the middle 80% of its filled states, over all its element's atoms, and its marks are the means around their 10% and 90% points. Its count includes its share of the bonds, so a formally empty shell has one too.", "Energies are from the Fermi level, and states are counted down to −12 eV, or −17 for Sc 3d, Sn 5s and Sn 5p. A shell may have gaps between its marks, so its centre is a mean and needn't be a level. Weight in a distant band can pull a mark far out, and the centre too.", "Densities of states are of both spins, and are converged to about 5%, except beside narrow peaks and in dips. Those at the Fermi level are averaged over about 0.1 eV, so beside a steep edge they take in its tail.", "The rest of the states lies in shells that aren't named, such as most elements' outer s, or in no orbital, as between the atoms. Most metals' empty p shells aren't projected on, so their neighbours' counts and shares take in part of that weight.", "The d shell of Sc is wide enough to take in part of the neighbours' states, so its weight in the filled states and at the Fermi level can be too high.", "These states are calculated without spin–orbit coupling, which would split Sn 5p."], "structure": {"cell": {"a": 10.436, "b": 4.283, "c": 10.554, "beta": 114.6}, "sites": [["Sc", "4i", 0.0092, 0, 0.1739], ["Sc", "4i", 0.1796, 0, 0.6339], ["Ru", "4i", 0.284, 0, 0.1793], ["Sn", "4i", 0.3453, 0, 0.9518], ["Sn", "4i", 0.4567, 0, 0.612]], "relaxed_in": "r²SCAN", "starting_structure": "a guess, made by putting other elements into a known structure and scaling its cell"}, "values": {"filled_shells": {"Sc 3d": {"electrons_per_atom": 1.8, "centre_eV": -1.71, "lower_mark_eV": -5.0, "upper_mark_eV": -0.3}, "Ru 4d": {"electrons_per_atom": 7.6, "centre_eV": -1.97, "lower_mark_eV": -3.7, "upper_mark_eV": -0.8}, "Sn 5s": {"electrons_per_atom": 1.4, "centre_eV": -7.8, "lower_mark_eV": -9.5, "upper_mark_eV": -4.0}, "Sn 5p": {"electrons_per_atom": 3.0, "centre_eV": -2.81, "lower_mark_eV": -5.6, "upper_mark_eV": -0.8}}, "states_at_the_fermi_level_per_eV_per_atom": 0.45, "mean_states_per_eV_per_atom_in_ranges_from_the_fermi_level": {"−1.5 to 0 eV": 0.84, "−0.3 to 0 eV": 0.57, "0 to 0.3 eV": 0.54, "0 to 1.5 eV": 0.63}, "shares_at_the_fermi_level_percent": {"Sc 3d": 48, "Ru 4d": 24, "Sn 5p": 19, "Sn 5s": 2, "the rest": 7}, "states_at_the_fermi_level_per_eV_per_atom_of_its_element": {"Sc 3d": 0.54, "Ru 4d": 0.55, "Sn 5s": 0.019, "Sn 5p": 0.22}}, "ground_state": {"method": "r²SCAN", "program": "our DFT code", "energy_above_hull_meV_per_atom": 96, "magnetic_order": "none"}, "notes_on_the_results": {"notes": ["Within 1.5 eV of the Fermi level the density of states, per eV and atom and averaged over about 0.1 eV, is highest (1.36) at −1.15 eV. Within 1.5 eV of the Fermi level it is lowest (0.45) at the Fermi level."]}, "run_times": {"this_property": ["Our DFT code, r²SCAN single point with density of states (10 atoms, 9×9×9 k-mesh, 17×17×17 k-mesh for the density of states): 1.8 min on 16 vCPUs (AMD EPYC)."]}}